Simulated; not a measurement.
{"reaction": "TaF5 + Al(C2H5)3 → Ta(C2H5)F4 + Al(C2H5)2F", "what": "Exchange of ligands in the gas: F on Ta changes places with C2H5 on the Al of Al(C2H5)3.", "about": "One reaction of two uncharged molecules in the gas. The first is a precursor for atomic layer or chemical vapour deposition, a fragment of one or the product of its earlier exchanges, and the other a co-reactant, etchant, by-product or radical that it may meet. Such reactions run where doses overlap, and are only analogues of those on a surface. The reaction was listed by rule, so the same pair may react faster in another way, and its molecules may never have been made. Each is taken as a monomer, though some, such as BH3 and many of Al's, dimerise. Formulas show which atoms are joined, and no multiple bonds.", "method": {"program": "PySCF 2.15.1, in Gaussian basis sets with density fitting. Elements beyond Kr have scalar-relativistic core potentials, and lighter ones no relativity.", "search": "The learned potential OrbMol-v2 searched each molecule's shapes, conformers and spins. It sought the path from random guesses with the bonds half made, and by drawing the free molecules together, and followed each saddle down on both sides. Isomers of one complex are taken to interconvert freely.", "structures": "The lowest few forms of each molecule and the lowest path's saddles were relaxed in ωB97X-D3(BJ), in def2-TZVP with def2-SVP on C and H. So were that path's intermediates, and the reactants' complex and the deepest one where the potential binds them by over 34 kJ/mol, in one whole spin. That functional also gave the harmonic vibrations (by finite differences), the dipoles, the Mayer bond orders and the Hirshfeld charges, whose free atoms are spherical, spin-restricted Hartree–Fock ones.", "energies": "Single points on those structures in def2-TZVPD, with no counterpoise correction. ωB97M-V is the main method, and each molecule has the spin that is lowest in it. Open shells are unrestricted, and so is a singlet saddle, pair's complex or molecule with a partly filled d shell, where ωB97X-D3(BJ) finds that lower. Those states were tested for stability only in that functional, from which the others start. The d⁰ molecules of Cr, Ru and Os were tested too, unless a doubt says otherwise, but are taken as open shells only where all four functionals prefer that by 8 kJ/mol or more, since exact exchange favours it. Other singlet molecules are restricted and untested. r²SCAN has no exact exchange, and usually puts barriers too low. Spin–orbit coupling is left out, but for the levels of free O, OH and halogen atoms, which are from separate first-order PBE0 runs in our DFT code.", "CCSD(T)": "On restricted Hartree–Fock orbitals with a frozen core, in def2-TZVPP, plus MP2's change on going to def2-QZVPP. It isn't extrapolated to a complete basis. Transition metals' outer s and p shells, and the d shells of Ga to Br and In to I, are correlated in these valence bases with no counterpoise correction, which overbinds their saddles and complexes (by up to 26 kJ/mol, or 39%, in a few tests in MP2).", "thermal_terms": "Ideal gases at 1 bar, of rigid rotors with unscaled harmonic vibrations, each in one conformer. The entropy of modes under about 100 cm⁻¹ is damped by Grimme's formula. All the methods share these terms.", "rates": "Transition-state theory from the free reactants over each saddle, with Eckart's tunnelling. That is in series with their meeting, as hard spheres 5 Å across, and with the products' parting, by detailed balance with such a meeting (or for a single product, with its falling apart at kT/h). They're forward rates, in the limit of high pressure, with any complex in a steady state. An error of 10 kJ/mol changes one eightfold at 300 °C. The shared entropies' error can be tenfold too, and isn't in the spread."}, "known_errors": ["Against measurements on small molecules, ωB97M-V missed three of our five marks. Its reaction enthalpies are off by 7 kJ/mol on average (8%) in 27 cases with no transition metal, which passed, and by 20 (24%) in 14 with one, which missed. Its 16 rates of abstraction are off threefold on average, which passed. Its 12 other rates are off twentyfold, and their changes between like cases by 106%, which missed. The worst are its only two of transition metals: Ti(NMe2)4 with NH3 is ten million times too slow, for no known reason, and Fe(CO)4 with H2, which changes spin, 20,000 times too fast. Its 20 activation energies are off by 7 kJ/mol (42%), which missed. In that order CCSD(T), which lacks that Ti case, is off by 6%, 16%, elevenfold, eightfold and 21%. Four more cases have no calculated rate. Nearly all the rates are of silanes and germanes, and none is of Mo, W, Ru, Rh or Ir, nor of an exchange between centres, a silylation, an addition to an oxo or a transfer of O.", "In 47 random cases with a rate, most of them small, a separate search from other random starts gave one over ten times higher in 1 (2%), by 300,000 times, and over ten times lower in 2.", "DFT refines only the potential's lowest saddle for a stage, unless that fails. "], "molecules": {"TaF5": {"spin": "singlet", "reacting_bonds": ["Ta–F 1.85 Å, order 1.07"], "charges_e": ["Ta +1.04"], "dipole_D": 0.01, "symmetry_number": 6}, "Al(C2H5)3": {"spin": "singlet", "reacting_bonds": ["Al–C 1.96 Å, order 1.03"], "charges_e": ["Al +0.57"], "dipole_D": 0.0, "symmetry_number": 3}, "Ta(C2H5)F4": {"spin": "singlet", "reacting_bonds": ["Ta–C 2.12 Å, order 1.08"], "charges_e": ["Ta +0.92"], "dipole_D": 2.03, "symmetry_number": 1}, "Al(C2H5)2F": {"spin": "singlet", "reacting_bonds": ["Al–F 1.67 Å, order 1.06"], "charges_e": ["Al +0.63"], "dipole_D": 1.93, "symmetry_number": 1}}, "reaction_enthalpy_at_298_K_kJ_mol": {"ωB97M-V": -43.1, "PW6B95-D3(BJ)": -46.9, "PBE0-D3(BJ)": -42.3, "r²SCAN-D4": -40.3, "CCSD(T)": -48.4, "range": "8.1 kJ/mol, 18% of their mean size", "signs": "agree"}, "of_which_zero_point_kJ_mol": 1.7, "reaction_entropy_at_298_K_J_mol_K": 20.9, "ωB97M-V_reaction_free_energy_at_1_bar_kJ_mol": {"100 °C": -51.1, "200 °C": -53.4, "300 °C": -55.8, "400 °C": -58.2}, "paths": [{"whole_spin": "singlet", "tries": 100, "path": "The lowest found. A lower one may exist.", "stages": [{"no_barrier": "On the potential the free reactants can fall together into an intermediate with both the old and the new bonds with no barrier. ωB97X-D3(BJ) single points at 22 places on that approach, from +3 to -142 kJ/mol over those molecules in their lowest spins, show none over 4 kJ/mol, though one between two of them wouldn't show, and that functional and basis tend to bind more than ωB97M-V does."}, {"no_barrier": "On the potential the free products can fall together into an intermediate with both the old and the new bonds with no barrier. ωB97X-D3(BJ) single points at 22 places on that approach, from +4 to -94 kJ/mol over those molecules in their lowest spins, show none over 4 kJ/mol, though one between two of them wouldn't show, and that functional and basis tend to bind more than ωB97M-V does."}], "lowest_complexes_found": [{"what": "the products' complex", "enthalpy_over_the_free_reactants_at_298_K_kJ_mol": {"ωB97M-V": -177.9, "PW6B95-D3(BJ)": -178.8, "PBE0-D3(BJ)": -164.7, "r²SCAN-D4": -172.3, "range": "14.1 kJ/mol, 8% of their mean size", "signs": "agree"}, "entropy_at_298_K_J_mol_K": -182.6, "parting": ["Ta–F 2.11 Å, order 0.46", "Al–C 4.44 Å, order 0.00"], "forming": ["Ta–C 2.13 Å, order 1.10", "Al–F 1.84 Å, order 0.54"], "other_bonds_between_the_two": ["F–Al 1.83 Å, order 0.54"], "charge_on_the_first_reactants_atoms_e": -0.08}, {"what": "an intermediate with both the old and the new bonds", "enthalpy_over_the_free_reactants_at_298_K_kJ_mol": {"ωB97M-V": -113.6, "PW6B95-D3(BJ)": -116.3, "PBE0-D3(BJ)": -106.2, "r²SCAN-D4": -111.6, "range": "10.1 kJ/mol, 9% of their mean size", "signs": "agree"}, "entropy_at_298_K_J_mol_K": -192.8, "parting": ["Ta–F 2.07 Å, order 0.49", "Al–C 2.19 Å, order 0.41"], "forming": ["Ta–C 2.33 Å, order 0.69", "Al–F 1.82 Å, order 0.56"], "charge_on_the_first_reactants_atoms_e": -0.1}, {"what": "the reactants' complex", "enthalpy_over_the_free_reactants_at_298_K_kJ_mol": {"ωB97M-V": -50.1, "PW6B95-D3(BJ)": -50.8, "PBE0-D3(BJ)": -44.6, "r²SCAN-D4": -50.0, "range": "6.2 kJ/mol, 13% of their mean size", "signs": "agree"}, "entropy_at_298_K_J_mol_K": -177.1, "parting": ["Ta–F 1.94 Å, order 0.77", "Al–C 2.00 Å, order 0.96"], "forming": ["Ta–C 3.72 Å, order 0.00", "Al–F 2.05 Å, order 0.26"], "other_bonds_between_the_two": ["Ta–C 2.73 Å, order 0.25"], "charge_on_the_first_reactants_atoms_e": 0.05}]}], "rates": {"no_saddle": "The methods enter only by the reaction's free energy, so their agreement says nothing of the rate's error.", "°C": [100, 200, 300, 400], "log10_rate_constant_cm3_per_molecule_and_s": {"hard spheres": [-9.6, -9.6, -9.5, -9.5]}, "ωB97M-V_log10_chance_per_collision": [0.0, 0.0, 0.0, 0.0], "ωB97M-V_limited_at_300_°C_by": "the reactants' meeting, so this is only a ceiling, and the need to line up can make the real rate far lower"}, "run_times": ["search over shapes, conformers and spins, with the learned potential OrbMol-v2, 4 runs (6 to 22 atoms): 23 to 98 s each on 4 vCPUs (AMD EPYC, Intel Xeon).", "ωB97X-D3(BJ) relaxations and vibrations, and single points in four functionals, in PySCF, 4 runs (6 to 22 atoms): 149 to 856 s each on 8 vCPUs (AMD EPYC, Intel Xeon).", "search for a reaction's path, with the learned potential OrbMol-v2 (28 atoms): 689 s on 16 vCPUs (Intel Xeon).", "ωB97X-D3(BJ) single points along a path, in PySCF, 2 runs (28 atoms): 582 to 807 s each on 16 vCPUs (AMD EPYC).", "ωB97X-D3(BJ) relaxation of a complex, its vibrations, and single points in four functionals, in PySCF, 3 runs (28 atoms): 3,975 to 5,002 s each on 16 vCPUs (AMD EPYC, Intel Xeon).", "CCSD(T) in a triple-zeta basis, and MP2 in that and a quadruple-zeta one, in PySCF (6 atoms): 641 s on 8 vCPUs (AMD EPYC).", "CCSD(T) in a triple-zeta basis, and MP2 in that and a quadruple-zeta one, in PySCF (22 atoms): 1,993 s on 32 vCPUs (AMD EPYC).", "CCSD(T) in a triple-zeta basis, and MP2 in that and a quadruple-zeta one, in PySCF, 2 runs (12 to 16 atoms): 998 to 2,071 s each on 16 vCPUs (AMD EPYC, Intel Xeon)."]}